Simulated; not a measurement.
{"property": "nucleation of a metal on a surface: a small cluster, flat against heaped", "metal": "Zn", "atoms": 3, "substrate": "bare θ-TaN(0001), ending in Ta", "series": ["Zn clusters on bare θ-TaN(0001), ending in Ta, by the number of atoms", "Clusters of 3 atoms on bare θ-TaN(0001), ending in Ta, by the metal", "Clusters of 3 Zn atoms, by the substrate"], "slab": "The slab was cut from the bulk crystal, with 7 atomic layers, and Ta outermost on both sides. The lowest 3 are held at the bulk's places. Its cell has 84 atoms. θ-TaN has the structure of WC, and isn't the usual hexagonal phase, ε. Barrier films are mostly cubic or amorphous.", "method": "Plane-wave PAW DFT, with a dipole correction, a 3×3 k-mesh and 0.15 eV of Gaussian smearing, from which the energies are extrapolated to none. PBEsol (cutoff 510 eV) chose the structures. r²SCAN+rVV10 (510 eV) and RPBE (510 eV) relaxed those again wherever they give a value, with no wider search. All are on r²SCAN+rVV10's lattice. In the DFT code each final energy had a search for lower electronic states with collinear spins, which doesn't try every magnetic order. There is no spin–orbit, zero-point or thermal term, and no vibrations were calculated. The free atom is in each method's lowest state, which needn't be the real atom's.", "search": "The learned potentials PET-MAD-S v1.6.0 and PET-OMat-S v1.0.0 (with D3) and a third one relaxed 370 random, grown and altered starts, and any that split or came within 4.3 Å of its periodic image was dropped. PBEsol at 450 eV on a 2×2 k-mesh shifted off Γ began to relax 15 of their low structures, and went on with 8, of which 4 had the full settings. A potential also chose some of the relaxations' steps, but every structure here ends on DFT's own forces (at most 0.06 eV/Å, or 0.08 in the other relaxed methods).", "definitions": "A cluster is heaped if an atom sits on top of others, or stands over 1.2 Å above one and clearly further from the slab, so an upright one counts. Any other is called flat, and can be tilted, puckered or even three-dimensional. Either may be a saddle. One under which a bond of the slab has parted counts apart, as reacted. Reactions, alloying and defects weren't searched for. But for their difference, the energies are of the lower of flat and heaped, and a positive binding is a gain.", "known_errors": "This method missed our own marks against measurements. In r²SCAN+rVV10, dimers' binding on metals had a median error of 47% (0.09 eV; always guessing the measured median gives 34%), too strong in 6 of 14, with the right sign in 10 of 11 changes over 0.1 eV. Lone atoms' binding, nearly all on metals, had a median error of 26% (0.53 eV; always guessing the measured median gives 15%), too strong in 21 of 26, with the right sign in 48 of 62 changes over 0.1 eV. Whether the flat cluster of six is the lower gave the observed wetting in 50 of 59 pairs, and wrongly said 'wets' in 9 and 'does not wet' in 0, while guessing that metals alone are wetted gets 50. No nitride, silica or passivated face was among these. A search of twice the effort from another seed, on 25 random pairs of this sort, ended over 0.1 eV lower for 8 of 129 structures and as much higher for 1 (by at most 1.2 eV, or 11% of that one's binding against free atoms). It found 6 forms that the first hadn't, and missed 3. With a denser mesh (and a metal one layer thicker) or a wider sheet, the binding per atom of 12 clusters of four against free atoms moved by at most 0.09 eV (2%). Heaped less flat moved by at most 0.11 eV (10% of its mean size), but for one case whose new search missed the lowest heap, by 2.0 eV.", "doubts": ["Some of these results are doubtful; see the notes after them."], "energies_eV": {"heaped less flat, for the whole cluster (positive if flat is lower)": {"PBEsol": 1.31, "r²SCAN+rVV10": 1.51, "RPBE": 1.08}, "binding per atom, against lone adatoms": {"PBEsol": -0.01, "r²SCAN+rVV10": -0.03, "RPBE": -0.05}, "binding of the last atom, against a lone adatom": {"PBEsol": 0.03, "r²SCAN+rVV10": 0.02, "RPBE": -0.03}, "energy per atom over the bulk metal": {"PBEsol": -0.48, "r²SCAN+rVV10": -0.55, "RPBE": -0.61}, "binding per atom, against free atoms": {"PBEsol": 2.06, "r²SCAN+rVV10": 2.24, "RPBE": 1.35}}, "agreement_on_the_sign": {"heaped less flat, for the whole cluster (positive if flat is lower)": "all 3 methods agree", "binding per atom, against lone adatoms": "too close to tell, as a value is within 0.04 eV of zero"}, "changes_of_form": ["Of the heaped structures that PBEsol followed, 4 became flat. So the one that is given may be barely stable, or a saddle."], "structures_in_PBEsol": {"surface_cell_ang": [[10.15, 0.0], [-5.07, 8.79]], "flat": {"shape": "planar", "raised_atoms": 0, "distances_between_neighbours_ang": [2.84, 2.85], "each_atom's_nearest_in_the_slab_ang": ["Ta 2.61, Ta 2.61", "Ta 2.53, Ta 2.78, Ta 2.82", "Ta 2.53, Ta 2.78, Ta 2.82"], "heights_over_the_clean_slab's_highest_atom_but_H_ang": [2.14, 2.08, 2.08], "largest_move_of_a_slab_atom_but_H_ang": 0.04, "bader_charge_e": -0.56, "atoms'_Hirshfeld_moments_muB": [0.0, 0.0, 0.0], "moment_of_the_cell_muB": 0.0, "work_function_eV": 4.1, "binding_within_the_cluster_lifted_off_and_frozen_eV": 0.31, "binding_of_that_frozen_cluster_to_the_slab_eV": 5.88, "distance_to_its_periodic_image_ang": 6.1, "atoms_from_its_middle_ang": ["Zn -0.28 -0.49 0.04", "Zn 2.49 -1.12 -0.02", "Zn -2.21 1.60 -0.02"], "nearest_slab_atoms_ang": ["Ta -1.48 0.37 -2.11", "Ta 1.06 -1.10 -2.11", "Ta -4.04 1.87 -2.10", "Ta 3.64 -2.56 -2.10", "Ta 3.63 0.41 -2.10", "Ta -1.46 3.35 -2.10", "Ta -1.47 -2.55 -2.07"]}, "heaped": {"shape": "planar", "raised_atoms": 1, "distances_between_neighbours_ang": [2.45, 2.45, 3.21], "each_atom's_nearest_in_the_slab_ang": ["Ta 2.64, Ta 2.72, Ta 2.76", "Ta 3.84", "Ta 2.64, Ta 2.72, Ta 2.76"], "heights_over_the_clean_slab's_highest_atom_but_H_ang": [2.1, 3.85, 2.1], "largest_move_of_a_slab_atom_but_H_ang": 0.04, "bader_charge_e": -0.41, "atoms'_Hirshfeld_moments_muB": [0.0, 0.0, 0.0], "moment_of_the_cell_muB": 0.0, "work_function_eV": 4.26, "binding_within_the_cluster_lifted_off_and_frozen_eV": 0.33, "binding_of_that_frozen_cluster_to_the_slab_eV": 4.55, "distance_to_its_periodic_image_ang": 7.5, "atoms_from_its_middle_ang": ["Zn -1.49 0.63 -0.58", "Zn 0.20 0.35 1.17", "Zn 1.29 -0.98 -0.58"], "nearest_slab_atoms_ang": ["Ta -2.23 2.04 -2.69", "Ta 2.89 -0.92 -2.69", "Ta -2.21 -0.95 -2.67", "Ta 0.28 -2.39 -2.67", "Ta 0.32 0.55 -2.67"]}}, "lone_adatom": {"binding_against_the_free_atom_eV": {"PBEsol": 2.07, "r²SCAN+rVV10": 2.26, "RPBE": 1.4}, "in_PBEsol": {"each_atom's_nearest_in_the_slab_ang": ["Ta 2.66, Ta 2.67, Ta 2.67"], "heights_over_the_clean_slab's_highest_atom_but_H_ang": [2.03], "largest_move_of_a_slab_atom_but_H_ang": 0.04, "bader_charge_e": -0.19, "atoms'_Hirshfeld_moments_muB": [0.0], "moment_of_the_cell_muB": 0.0, "work_function_eV": 4.66}}, "free_atom's_unpaired_electrons": {"PBEsol": 0.0, "r²SCAN+rVV10": 0.0, "RPBE": 0.0}, "bulk_metal_cohesive_energy_eV": {"PBEsol": 1.58, "r²SCAN+rVV10": 1.69, "RPBE": 0.74}, "clean_slab_in_PBEsol": {"work_function_eV": 5.13}, "other_runs": "Those of the lone adatom, the clean slab and the other references are in this pair's record of two atoms, and each smaller cluster's in its own.", "notes_on_the_results": {"doubts": ["The program questioned the state or energy of the flat cluster in r²SCAN+rVV10 (unconfirmed_state) and the clean slab in r²SCAN+rVV10 (lower_energy_magnetic_state, unconfirmed_state).", "The clean slab is magnetic in r²SCAN+rVV10, which may be an artefact, and the energies there include whatever of that magnetism the metal quenches."]}, "run_times": ["relaxations with a learned potential, and not DFT, 4 runs (87 atoms): 1 to 14 s each on one shared H100.", "search for a cluster's structures on the learned potential PET-MAD-S v1.6.0 (87 atoms): 456 s on 8 vCPUs (AMD EPYC).", "search for a cluster's structures on the learned potential PET-OMat-S v1.0.0 (87 atoms): 196 s on 8 vCPUs (AMD EPYC).", "PBEsol points of a first look at a cluster, in the DFT code, 4 runs (87 atoms): 91 to 141 s each on 8 vCPUs (AMD EPYC, AMD EPYC 9755, Intel Xeon).", "PBEsol points of a first look at a cluster (first steps chosen on PET-MAD-S v1.6.0, corrected to them), in the DFT code, 4 runs (87 atoms): 83 to 141 s each on 8 vCPUs (AMD EPYC, AMD EPYC 9755).", "PBEsol points of a first look at a cluster (first steps chosen on PET-OMat-S v1.0.0, corrected to them), in the DFT code, 7 runs (87 atoms): 103 to 331 s each on 8 vCPUs (AMD EPYC, AMD EPYC 9755, Intel Xeon).", "PBEsol points that relax a cluster (first steps chosen on PET-MAD-S v1.6.0, corrected to them), in the DFT code, 2 runs (87 atoms): 61 to 206 s each on 8 vCPUs (AMD EPYC, Intel Xeon).", "PBEsol points that relax a cluster (first steps chosen on PET-OMat-S v1.0.0, corrected to them), in the DFT code, 2 runs (87 atoms): 313 to 730 s each on 8 vCPUs (AMD EPYC, Intel Xeon).", "PBEsol points that relax a cluster, with the search for lower states (first steps chosen on PET-MAD-S v1.6.0, corrected to them), in the DFT code (87 atoms): 1,059 s on 16 vCPUs (Intel Xeon).", "PBEsol points that relax a cluster, with the search for lower states (first steps chosen on PET-OMat-S v1.0.0, corrected to them), in the DFT code, 3 runs (87 atoms): 570 to 985 s each on 16 vCPUs (AMD EPYC, Intel Xeon).", "r²SCAN+rVV10 points that relax a cluster, with the search for lower states (first steps chosen on PET-MAD-S v1.6.0, corrected to them), in the DFT code (87 atoms): 8,496 s on 16 vCPUs (Intel Xeon).", "RPBE points that relax a cluster, with the search for lower states (first steps chosen on PET-MAD-S v1.6.0, corrected to them), in the DFT code (87 atoms): 1,004 s on 16 vCPUs (Intel Xeon).", "PBEsol single points of a cluster lifted off its slab, with the search for lower states, in the DFT code, 2 runs (3 atoms): 13 to 14 s each on 8 vCPUs (AMD EPYC).", "r²SCAN+rVV10 points that relax a cluster, with the search for lower states (first steps chosen on PET-OMat-S v1.0.0, corrected to them), in the DFT code (87 atoms): 5,291 s on 16 vCPUs (AMD EPYC).", "RPBE points that relax a cluster, with the search for lower states (first steps chosen on PET-OMat-S v1.0.0, corrected to them), in the DFT code (87 atoms): 748 s on 16 vCPUs (AMD EPYC)."]}